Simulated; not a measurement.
{"subject": "Segregation of Ge to the (11-23)[1-100] symmetric tilt boundary of Ru (hcp)", "series": ["Guests at the (11-23)[1-100] symmetric tilt boundary of Ru (hcp), in which the guest changes", "Ge at the grain boundaries of Ru (hcp), in which the boundary changes", "Ge at the (11-23)[1-100] symmetric tilt boundary of hcp metals, in which the host changes"], "method": "Plane-wave PAW r²SCAN, at a cutoff of 450 eV, with no spin–orbit coupling, zero-point energy or entropy. The periodic cell has 156 sites and one guest for every 0.83 nm² of the boundary, 9.2 Å from its images. Its size is fixed, and its second boundary, whose atoms are held, is 13.0 Å away. The learned potential PET-MAD proposed forms at the boundary from 23 starts. r²SCAN relaxed 6 of those forms, mostly the likeliest to be lowest. The perfect crystal, in a cell of 96 sites, was searched likewise. The starts had the guest both on sites and in holes, and an atom that it replaces goes to the perfect crystal. A guest beside a vacancy wasn't tried, and a large one may lie lower there. Relaxations ran to 0.015 eV/Å, looser than the program's default, on 4 k-points with a Gaussian smearing of 0.25 eV. Each energy is a single point on 25 k-points, at a smearing of 0.15 eV, with a search for lower electronic states, extrapolated to no smearing. In those the program solves a few k-points and interpolates to the rest, which isn't its default, and the search's trials take a coarser mesh. The other cells' meshes are about as dense. The other methods are such single points on r²SCAN's lowest structures, scaled to their own volume of Ru: PBEsol (360 eV, lengths × 0.9954) and RPBE (360 eV, lengths × 1.0116). Neighbours are an element's atoms up to 1.25 times as far as its nearest. A segregation energy is a form's energy less that of the guest's lowest form in the perfect crystal, so a negative one means that the boundary binds it. Whether the guest would dissolve or precipitate isn't tested.", "known_errors": "In our tests on 14 cases in metals, twice the area moved the lowest segregation energy by 0.04 eV on average (6% of the mean size, and at most 0.20 eV), and the change in the work of separation by 0.05 eV on average (5% of the mean size, and at most 0.39 eV). Harder searches on other potentials found a form over 0.05 eV lower, in the bulk or at the boundary, in none of 40 random cases, and on the faces in 1 of 40.", "lab_check": "This sort missed its lab check, of segregation energies in metals. Differences between guests' enthalpies in one metal were off by 0.43 eV, or 139% of their measured size. The median of three of our higher-energy boundaries stood for a polycrystal. Ours is the lowest site's energy at 0 K, while a measurement is made hot, and averages over many sites.", "clean_boundary": {"method": "r²SCAN", "crystal": "hcp", "disorientation_deg": 87.18, "energy_J_m2": 1.886, "excess_volume_A": 0.29, "work_of_separation_J_m2": 5.13, "roomiest_hole_radius_A": 2.09, "roomiest_hole_radius_in_the_bulk_A": 1.89, "repeat_in_coincidence_cells": 1, "found_by": "A search of 1,621 trials on interatomic potentials, ranked by the learned PET-MAD, varied the grains' slide, the boundary's number of atoms and its repeat, at the crystal's composition. r²SCAN relaxed the lowest candidates, and this is the lowest of those that ended soundly, or the simplest that ties with it."}, "in_the_perfect_crystal": [{"form": "in place of Ru", "r²SCAN": {"site_without_the_guest": {"neighbours": "12 Ru at a mean 2.67 Å", "Voronoi_volume_A3": 13.5}, "guest_to_neighbours_A": {"Ru": [2.66, 2.66, 2.66, 2.66, 2.66, 2.66, 2.73, 2.73, 2.73, 2.73, 2.73, 2.73]}, "guest_Voronoi_volume_A3": 13.9, "largest_move_of_the_host_A": 0.03, "guest_Bader_charge_e": 0.19}}], "at_the_boundary": [{"form": "in place of Ru, 0.6 Å from the plane", "such_places_per_nm2": 7.26, "r²SCAN": {"site_without_the_guest": {"neighbours": "10 Ru at a mean 2.67 Å", "Voronoi_volume_A3": 14.6}, "guest_to_neighbours_A": {"Ru": [2.5, 2.51, 2.52, 2.55, 2.59, 2.69, 2.76, 2.78, 2.84, 2.91]}, "guest_Voronoi_volume_A3": 14.7, "largest_move_of_the_host_A": 0.14, "guest_Bader_charge_e": 0.22, "segregation_energy_eV": -1.06}}, {"form": "in place of Ru, 1.2 Å from the plane", "such_places_per_nm2": 7.26, "r²SCAN": {"site_without_the_guest": {"neighbours": "10 Ru at a mean 2.65 Å", "Voronoi_volume_A3": 14.2}, "guest_to_neighbours_A": {"Ru": [2.44, 2.57, 2.58, 2.59, 2.61, 2.61, 2.66, 2.72, 2.72]}, "guest_Voronoi_volume_A3": 14.4, "largest_move_of_the_host_A": 0.14, "guest_Bader_charge_e": 0.19, "segregation_energy_eV": -1.0}}, {"form": "in place of Ru, on the plane (the roomiest site)", "such_places_per_nm2": 3.63, "r²SCAN": {"site_without_the_guest": {"neighbours": "12 Ru at a mean 2.77 Å", "Voronoi_volume_A3": 15.4}, "guest_to_neighbours_A": {"Ru": [2.63, 2.63, 2.63, 2.63, 2.78, 2.79, 2.83, 2.84, 2.86, 2.86, 2.97, 2.98]}, "guest_Voronoi_volume_A3": 15.6, "largest_move_of_the_host_A": 0.1, "guest_Bader_charge_e": 0.18, "segregation_energy_eV": -0.86}}, {"form": "in place of Ru, 1.7 Å from the plane", "such_places_per_nm2": 7.26, "r²SCAN": {"site_without_the_guest": {"neighbours": "11 Ru at a mean 2.66 Å", "Voronoi_volume_A3": 13.8}, "guest_to_neighbours_A": {"Ru": [2.52, 2.6, 2.6, 2.62, 2.63, 2.63, 2.66, 2.67, 2.67, 2.81, 3.02]}, "guest_Voronoi_volume_A3": 14.0, "largest_move_of_the_host_A": 0.07, "guest_Bader_charge_e": 0.2, "segregation_energy_eV": -0.81}}, {"form": "in place of Ru, 2.0 Å from the plane", "such_places_per_nm2": 7.26, "r²SCAN": {"site_without_the_guest": {"neighbours": "11 Ru at a mean 2.68 Å", "Voronoi_volume_A3": 14.2}, "guest_to_neighbours_A": {"Ru": [2.47, 2.55, 2.57, 2.6, 2.62, 2.68, 2.7, 2.72, 2.75, 2.77, 2.88]}, "guest_Voronoi_volume_A3": 13.8, "largest_move_of_the_host_A": 0.42, "guest_Bader_charge_e": 0.19, "segregation_energy_eV": -0.35}}, {"form": "in place of Ru, 3.6 Å from the plane (the tightest site)", "such_places_per_nm2": 7.26, "r²SCAN": {"site_without_the_guest": {"neighbours": "12 Ru at a mean 2.67 Å", "Voronoi_volume_A3": 13.4}, "guest_to_neighbours_A": {"Ru": [2.61, 2.62, 2.64, 2.65, 2.66, 2.66, 2.68, 2.71, 2.71, 2.72, 2.78, 2.81]}, "guest_Voronoi_volume_A3": 13.7, "largest_move_of_the_host_A": 0.07, "guest_Bader_charge_e": 0.19, "segregation_energy_eV": -0.17}}], "lowest_form": {"segregation_energy_eV": {"r²SCAN": -1.06, "PBEsol": -1.1, "RPBE": -1.0}, "agreement": "The methods agree on the sign. In r²SCAN, PBEsol and RPBE the boundary binds the guest. They span 0.10 eV, or 9% of the largest."}, "cohesion": {"method": "The cell is parted at the weakest cut that was found for the clean boundary (others may be as weak) by 13 Å of vacuum, with a dipole correction, and relaxed. The change in the work of separation is the guest's energy on the faces less that in its lowest form at the boundary (Rice and Wang's measure), so a positive one strengthens it and a negative one embrittles it. This is ideal brittle parting, with no plasticity, and it matters only as far as the guest gathers there. r²SCAN relaxed 3 of the potential's forms on the faces.", "lab_check": "This sort passed its lab check, of the sign of a guest's effect on cohesion in metals. Most of those measurements are loose, and the size of the change is unchecked.", "doubts": ["Some of these results are doubtful; see the notes after them."], "with_the_guest_in_its_lowest_form_on_or_just_under_either_face": {"form": "in place of Ru, in the outermost plane of a face", "r²SCAN": {"site_without_the_guest": {"neighbours": "6 Ru at a mean 2.59 Å"}, "guest_to_neighbours_A": {"Ru": [2.55, 2.57, 2.58, 2.61, 2.64, 2.74]}, "largest_move_of_the_host_A": 0.07, "guest_Bader_charge_e": 0.03, "change_in_work_function_eV": 0.05, "segregation_energy_eV": -2.52}, "change_in_work_of_separation_eV_per_guest": {"r²SCAN": -1.45, "PBEsol": -1.43, "RPBE": -1.3}, "at_this_coverage": {"r²SCAN": {"J_m2": -0.28, "percent_of_the_clean_work": -5.5}}, "agreement": "The methods agree on the sign. In r²SCAN, PBEsol and RPBE it lowers the work of separation of the boundary. They span 0.15 eV, or 10% of the largest."}, "with_the_guest_left_where_that_cut_finds_it": "the same form", "notes_on_the_results": {"doubts": ["In r²SCAN, on the faces, the cell without the guest is magnetic, which may be an artefact."]}}, "structure": {"about": "The lowest form at the boundary, relaxed in r²SCAN, in Å, from the guest outwards. The boundary is normal to z.", "cell": [[7.025, -5.884, 0.0], [7.025, 5.884, 0.0], [0.0, 0.0, 26.038]], "atoms": "Ge 0.00 0.00 0.00; Ru 2.15 0.18 1.25; Ru -0.24 -0.81 2.36; Ru -1.34 1.66 -1.35; Ru -2.19 -0.89 -0.97; Ru 0.19 -1.80 -1.86; Ru 1.00 0.70 -2.40; Ru 1.07 2.50 -0.49; Ru 1.18 -2.41 0.74; Ru -2.48 0.13 1.37; Ru 2.58 -0.93 -0.98; Ru -1.06 1.72 2.78; Ru 1.23 2.63 1.93; Ru -1.35 -0.25 -3.36; Ru -1.30 -3.40 -0.51; Ru -1.19 3.52 0.71; Ru 3.32 1.63 -1.31; Ru -1.10 -3.32 1.91; Ru 1.31 0.77 3.77; Ru 2.09 -1.70 3.24; Ru 0.20 3.14 -2.87; Ru -3.53 -2.39 0.72; Ru -3.63 2.48 -0.50; Ru -3.70 0.69 -2.40; Ru -2.58 -1.72 3.26; Ru -2.15 -2.73 -2.88; Ru 0.98 -4.25 -1.33; Ru 0.98 -1.18 -4.33; Ru -4.65 0.09 0.05; Ru -3.44 2.57 1.92; Ru 2.53 -2.74 -2.89; Ru 4.72 0.10 0.09; Ru 3.33 -0.25 -3.37; Ru 3.63 1.69 2.73; Ru -1.03 -0.19 4.78; Ru -2.14 2.24 -3.85; Ru 0.20 1.30 -4.83; Ru -0.24 -2.66 4.29; Ru 4.42 -0.82 2.37; Ru 0.18 5.00 -0.98; Ru 2.55 2.24 -3.85; Ru -3.38 0.76 3.82; Ru 1.31 -4.17 2.75; Ru -4.50 -1.77 -1.84; Ru 0.20 -3.64 -3.84; Ru -0.26 4.18 3.26; Ru 4.86 -1.77 -1.84; Ru -4.89 -0.80 2.38; Ru -0.24 2.30 5.25; Ru 2.11 3.22 4.31; Ru -3.71 -1.18 -4.32; Ru -0.05 -5.72 1.29; Ru -1.36 -2.11 -5.31; Ru -2.59 3.22 4.31; Ru 1.32 -1.12 5.73; Ru 3.64 -0.19 4.77; Ru 5.66 0.69 -2.40; Ru -2.15 0.37 -5.80; Ru 2.54 0.37 -5.81; Ru -1.36 4.70 -4.33; Ru 0.98 3.77 -5.31; Ru 3.32 -2.11 -5.32; Ru 2.09 -3.59 5.25; Ru 2.09 1.34 6.23; Ru -4.48 1.29 -4.83; Ru -3.36 -1.13 5.74; Ru 0.20 -0.55 -6.78; Ru -2.59 -3.60 5.25; Ru -2.59 1.34 6.23; Ru -6.04 -0.25 -3.37; Ru 4.88 1.29 -4.83; Ru -1.36 2.85 -6.29; Ru 0.98 -3.03 -6.30; Ru -1.03 -2.07 6.72; Ru 5.99 0.75 3.78; Ru -0.24 0.42 7.21; Ru -5.73 -0.19 4.78; Ru -1.03 4.76 5.74; Ru 0.98 1.92 -7.28; Ru 3.33 2.85 -6.30; Ru -0.25 -4.54 6.23; Ru 1.31 3.82 6.73; Ru 3.65 -2.06 6.73; Ru 0.19 -5.52 -5.80; Ru -4.49 -0.55 -6.79; Ru -2.15 -1.50 -7.77; Ru -1.03 2.89 7.71; Ru 2.54 -1.50 -7.77; Ru 1.31 -2.99 7.70; Ru 4.88 -0.55 -6.79; Ru -3.71 1.92 -7.28; Ru -1.37 -3.96 -7.28; Ru -1.35 0.99 -8.24; Ru 2.10 -0.52 8.19; Ru 4.44 0.42 7.21; Ru -2.59 -0.52 8.19; Ru -4.92 0.42 7.21; Ru -3.37 -2.99 7.70; Ru 0.19 4.39 -7.77; Ru 3.33 0.99 -8.24; Ru 1.32 1.95 8.69; Ru 0.19 -2.40 -8.72; Ru 0.98 0.05 -9.23; Ru -0.24 -1.47 9.18; Ru -3.36 1.95 8.69; Ru -1.02 -3.93 8.69; Ru 0.99 -4.89 -8.24; Ru -2.15 3.48 -8.72; Ru 2.53 3.48 -8.72; Ru -1.03 1.01 9.64; Ru -0.24 5.37 8.20; Ru -3.70 0.05 -9.23; Ru 0.18 2.52 -9.76; Ru 4.45 -1.47 9.18; Ru 3.65 1.01 9.64; Ru -1.36 -0.90 -10.28; Ru -4.92 -1.47 9.18; Ru -2.16 -3.37 -9.76; Ru 2.11 -2.38 10.13; Ru 2.53 -3.37 -9.76; Ru -2.57 -2.38 10.13; Ru -0.23 3.50 10.13; Ru 1.32 0.07 10.64; Ru 5.66 0.05 -9.23; Ru 3.33 -0.90 -10.28; Ru -2.14 1.65 -10.63; Ru 2.54 1.65 -10.63; Ru -3.36 0.07 10.64; Ru -5.71 1.01 9.64; Ru 1.04 -1.75 -11.11; Ru 0.20 -4.24 -10.63; Ru 0.98 4.98 -10.28; Ru 2.12 2.53 11.16; Ru -0.23 -3.36 11.16; Ru -2.57 2.53 11.17; Ru 0.02 0.64 -11.74; Ru -1.03 -0.89 11.69; Ru -3.64 -1.75 -11.11; Ru -1.30 4.13 -11.11; Ru -0.24 1.65 12.04; Ru 6.01 0.07 10.64; Ru 3.66 -0.89 11.69; Ru -4.67 0.64 -11.74; Ru 4.70 0.64 -11.74; Ru -1.19 -2.77 -12.31; Ru 1.26 -1.75 12.51; Ru 1.15 3.11 -12.31; Ru 4.44 1.65 12.04; Ru -5.71 -0.89 11.69; Ru -3.42 -1.75 12.51; Ru 3.49 -2.77 -12.31; Ru 2.28 0.64 -12.89; Ru -4.93 1.65 12.04; Ru -2.40 0.64 -12.89; Ru -1.08 4.13 12.51; Ru -0.06 -5.25 -12.89"}, "run_times": ["relaxations with the learned potential PET-MAD, which propose the guest's sites, 3 runs (96 to 156 atoms): 141 to 190 s each on 16 vCPUs (AMD EPYC, Intel Xeon).", "r²SCAN relaxation, 11 runs (96 to 156 atoms): 79 to 602 s each on 8 vCPUs (AMD EPYC, AMD EPYC 9755, Intel Xeon).", "r²SCAN single point, with a search for lower electronic states, in the DFT code, 2 runs (96 atoms): 659 to 893 s each on 8 vCPUs (AMD EPYC).", "PBEsol stresses of the perfect crystal, for its lattice, in the DFT code (2 atoms): 13 s on 16 vCPUs (AMD EPYC).", "PBEsol single point, with a search for lower electronic states, in the DFT code, 2 runs (96 atoms): 295 to 774 s each on 8 vCPUs (AMD EPYC, Intel Xeon).", "RPBE stresses of the perfect crystal, for its lattice, in the DFT code (2 atoms): 13 s on 16 vCPUs (AMD EPYC).", "RPBE single point, with a search for lower electronic states, in the DFT code, 2 runs (96 atoms): 255 to 1,174 s each on 8 vCPUs (AMD EPYC, Intel Xeon).", "r²SCAN single point, with a search for lower electronic states, in the DFT code, 7 runs (156 atoms): 1,092 to 1,541 s each on 16 vCPUs (AMD EPYC, Intel Xeon).", "PBEsol single point, with a search for lower electronic states, in the DFT code, 2 runs (156 atoms): 29 to 43 s each on one H100.", "PBEsol single point, with a search for lower electronic states, in the DFT code, 2 runs (156 atoms): 25 to 37 s each on one H200.", "RPBE single point, with a search for lower electronic states, in the DFT code, 2 runs (156 atoms): 32 to 54 s each on one H100.", "RPBE single point, with a search for lower electronic states, in the DFT code, 2 runs (156 atoms): 28 to 47 s each on one H200.", "r²SCAN relaxation (156 atoms): 44 s on one H200.", "r²SCAN relaxation, in which at least one calculation stopped for want of memory, 3 runs: 1,413 to 1,890 s each on 16 vCPUs (AMD EPYC).", "r²SCAN relaxation, 2 runs (156 to 157 atoms): 851 to 1,032 s each on 32 vCPUs (Intel Xeon).", "r²SCAN relaxation, 3 runs (156 atoms): 46 to 90 s each on one H100.", "r²SCAN single point, with a search for lower electronic states, in the DFT code (156 atoms): 240 s on one H200.", "r²SCAN single point, with a search for lower electronic states, in the DFT code, 2 runs (156 atoms): 175 to 286 s each on one H100."]}